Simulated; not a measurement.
{"series": "Adsorption of light diatomic gases on hydroxylated anatase TiO₂(001), with 4.7 terminal OH per nm²", "what_changes": "the molecule", "about": "These values are gathered from the members' own records, and the series may have further members that aren't given here. A pair of members is compared in the methods that have both. The methods disagree on it if two put it in opposite orders, each by more than any stated margin, and it's otherwise too close to tell if one is within that margin. Signs are counted likewise. A percentage is null where the mean size is within the margin. Agreement between methods doesn't show that they're right.", "quantities": [{"quantity": "adsorption energy, in eV", "methods_and_checks": ["Plane-wave PAW DFT, with one adsorbate in a periodic slab's cell. A learned potential proposed the poses, r²SCAN+rVV10 relaxed the best, and the other functionals took its lowest structure, which they relaxed again on metals and left as it was elsewhere, so another form may be lower in them. Each value is for the lowest structure found in which the adsorbate stays whole, counted from the clean slab and the free adsorbate, and is negative for binding. A member that reacted in every start, or in effect in its lowest structure, is missing. Reactions weren't searched for and no barrier was calculated, so a member with no remark on a lower product may be only metastable too. Members can also differ in their cell, as each one's coverage shows, and unlike surfaces in their slab's thickness and in how fully they're ended."], "members": [{"member": "H2", "note": "0.8 per nm²; no bond to the surface; its class is unchecked against measurements", "r²SCAN+rVV10": -0.08, "rev-vdW-DF2": -0.08, "RPBE-D3": -0.11, "HSE06-D3": -0.11, "ωB97M-V": -0.09}, {"member": "N2", "note": "0.8 per nm²; hydrogen-bonded; its class is unchecked against measurements", "r²SCAN+rVV10": -0.18, "rev-vdW-DF2": -0.16, "RPBE-D3": -0.19, "HSE06-D3": -0.21, "ωB97M-V": -0.18}, {"member": "CO", "note": "0.8 per nm²; no bond to the surface; its class is unchecked against measurements", "r²SCAN+rVV10": -0.26, "rev-vdW-DF2": -0.23, "RPBE-D3": -0.25, "HSE06-D3": -0.29, "ωB97M-V": -0.23}, {"member": "NO", "note": "0.8 per nm²; N bonded to the surface's Ti at 2.55 Å; its class is unchecked against measurements", "r²SCAN+rVV10": -0.3, "rev-vdW-DF2": -0.24, "RPBE-D3": -0.14, "HSE06-D3": -0.2, "ωB97M-V": -0.19}, {"member": "O2", "note": "0.8 per nm²; no bond to the surface; its class is unchecked against measurements", "r²SCAN+rVV10": -0.17, "rev-vdW-DF2": -0.11, "RPBE-D3": -0.11, "HSE06-D3": -0.13, "ωB97M-V": -0.16}], "agreement": {"margin": 0.05, "all methods": {"on_each_member's_sign": {"agree": 5, "disagree": 0}, "on_each_pair's_order": {"agree": 3, "disagree": 0, "too_close_to_tell": 7}}, "rev-vdW-DF2 against r²SCAN+rVV10": {"on_each_member's_sign": {"agree": 5, "disagree": 0}, "on_each_pair's_order": {"agree": 7, "disagree": 0, "too_close_to_tell": 3}, "mean_difference": 0.034, "mean_absolute_difference_as_percent_of_the_mean_size": 17.2, "mean_absolute_difference_in_changes_between_members_as_percent_of_their_mean_size": 30.2}, "RPBE-D3 against r²SCAN+rVV10": {"on_each_member's_sign": {"agree": 5, "disagree": 0}, "on_each_pair's_order": {"agree": 4, "disagree": 0, "too_close_to_tell": 6}, "mean_difference": 0.038, "mean_absolute_difference_as_percent_of_the_mean_size": 27.3, "mean_absolute_difference_in_changes_between_members_as_percent_of_their_mean_size": 84.9}, "HSE06-D3 against r²SCAN+rVV10": {"on_each_member's_sign": {"agree": 5, "disagree": 0}, "on_each_pair's_order": {"agree": 6, "disagree": 0, "too_close_to_tell": 4}, "mean_difference": 0.01, "mean_absolute_difference_as_percent_of_the_mean_size": 23.2, "mean_absolute_difference_in_changes_between_members_as_percent_of_their_mean_size": 62.3}, "ωB97M-V against r²SCAN+rVV10": {"on_each_member's_sign": {"agree": 5, "disagree": 0}, "on_each_pair's_order": {"agree": 5, "disagree": 0, "too_close_to_tell": 5}, "mean_difference": 0.028, "mean_absolute_difference_as_percent_of_the_mean_size": 16.2, "mean_absolute_difference_in_changes_between_members_as_percent_of_their_mean_size": 50.9}}}]}